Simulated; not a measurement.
{"subject": "Segregation of Sc to the Σ5 (210)[001] symmetric tilt boundary of Mo (bcc)", "series": ["Guests at the Σ5 (210)[001] symmetric tilt boundary of Mo (bcc), in which the guest changes", "Sc at the grain boundaries of Mo (bcc), in which the boundary changes", "Sc at the Σ5 (210)[001] symmetric tilt boundary of bcc metals, in which the host changes"], "method": "Plane-wave PAW r²SCAN, at a cutoff of 450 eV, with no spin–orbit coupling, zero-point energy or entropy. The periodic cell has 146 sites and one guest for every 0.89 nm² of the boundary, 7.0 Å from its images. Its size is fixed, and its second boundary, whose atoms are held, is 13.1 Å away. The learned potential PET-MAD proposed forms at the boundary from 38 starts. r²SCAN relaxed 7 of those forms, mostly the likeliest to be lowest. The perfect crystal, in a cell of 128 sites, was searched likewise. The starts had the guest both on sites and in holes, and an atom that it replaces goes to the perfect crystal. A guest beside a vacancy wasn't tried, and a large one may lie lower there. Relaxations ran to 0.015 eV/Å, looser than the program's default, on 4 k-points with a Gaussian smearing of 0.25 eV. Each energy is a single point on 24 k-points, at a smearing of 0.15 eV, with a search for lower electronic states, extrapolated to no smearing. In those the program solves a few k-points and interpolates to the rest, which isn't its default, and the search's trials take a coarser mesh. The other cells' meshes are about as dense. The other methods are such single points on r²SCAN's lowest structures, scaled to their own volume of Mo: PBEsol (300 eV, lengths × 0.9932) and RPBE (300 eV, lengths × 1.008). Neighbours are an element's atoms up to 1.25 times as far as its nearest. A segregation energy is a form's energy less that of the guest's lowest form in the perfect crystal, so a negative one means that the boundary binds it. Whether the guest would dissolve or precipitate isn't tested.", "known_errors": "In our tests on 14 cases in metals, twice the area moved the lowest segregation energy by 0.04 eV on average (6% of the mean size, and at most 0.20 eV), and the change in the work of separation by 0.05 eV on average (5% of the mean size, and at most 0.39 eV). Harder searches on other potentials found a form over 0.05 eV lower, in the bulk or at the boundary, in none of 40 random cases, and on the faces in 1 of 40.", "lab_check": "This sort missed its lab check, of segregation energies in metals. Differences between guests' enthalpies in one metal were off by 0.43 eV, or 139% of their measured size. The median of three of our higher-energy boundaries stood for a polycrystal. Ours is the lowest site's energy at 0 K, while a measurement is made hot, and averages over many sites.", "clean_boundary": {"method": "r²SCAN", "crystal": "bcc", "sigma": 5, "disorientation_deg": 36.87, "energy_J_m2": 2.16, "excess_volume_A": 0.24, "work_of_separation_J_m2": 4.6, "roomiest_hole_radius_A": 2.07, "roomiest_hole_radius_in_the_bulk_A": 1.76, "repeat_in_coincidence_cells": 4, "found_by": "A search of 8,089 trials on interatomic potentials, ranked by the learned PET-MAD, varied the grains' slide, the boundary's number of atoms and its repeat, at the crystal's composition. r²SCAN relaxed the lowest candidates, and this is the lowest of those that ended soundly, or the simplest that ties with it. Another form lies within 3% of its energy."}, "in_the_perfect_crystal": [{"form": "in place of Mo", "r²SCAN": {"site_without_the_guest": {"neighbours": "14 Mo at a mean 2.91 Å", "Voronoi_volume_A3": 15.6}, "guest_to_neighbours_A": {"Mo": [2.78, 2.78, 2.78, 2.78, 2.78, 2.78, 2.78, 2.78, 3.15, 3.15, 3.15, 3.15, 3.15, 3.15]}, "guest_Voronoi_volume_A3": 16.3, "largest_move_of_the_host_A": 0.05, "guest_Bader_charge_e": 1.36}}], "at_the_boundary": [{"form": "in place of Mo, 1.4 Å from the plane (the roomiest site)", "such_places_per_nm2": 2.25, "r²SCAN": {"site_without_the_guest": {"neighbours": "15 Mo at a mean 3.06 Å", "Voronoi_volume_A3": 18.1}, "guest_to_neighbours_A": {"Mo": [2.84, 2.87, 2.88, 2.88, 3.02, 3.04, 3.06, 3.12, 3.16, 3.16, 3.21, 3.23, 3.26, 3.39, 3.43]}, "guest_Voronoi_volume_A3": 19.2, "largest_move_of_the_host_A": 0.12, "guest_Bader_charge_e": 1.47, "segregation_energy_eV": -0.61}}, {"form": "in place of Mo, 1.5 Å from the plane", "such_places_per_nm2": 2.25, "r²SCAN": {"site_without_the_guest": {"neighbours": "14 Mo at a mean 3.01 Å", "Voronoi_volume_A3": 17.5}, "guest_to_neighbours_A": {"Mo": [2.76, 2.8, 2.8, 2.86, 2.88, 3.05, 3.07, 3.19, 3.2, 3.2, 3.21, 3.22, 3.39, 3.45]}, "guest_Voronoi_volume_A3": 18.9, "largest_move_of_the_host_A": 0.24, "guest_Bader_charge_e": 1.45, "segregation_energy_eV": -0.58}}, {"form": "in place of Mo, 1.4 Å from the plane", "such_places_per_nm2": 2.25, "r²SCAN": {"site_without_the_guest": {"neighbours": "14 Mo at a mean 3.03 Å", "Voronoi_volume_A3": 17.8}, "guest_to_neighbours_A": {"Mo": [2.84, 2.88, 2.88, 2.88, 3.02, 3.05, 3.06, 3.11, 3.15, 3.16, 3.21, 3.24, 3.25, 3.39, 3.43]}, "guest_Voronoi_volume_A3": 19.2, "largest_move_of_the_host_A": 0.47, "guest_Bader_charge_e": 1.47, "segregation_energy_eV": -0.58}}, {"form": "in place of Mo, 1.5 Å from the plane", "such_places_per_nm2": 2.25, "r²SCAN": {"site_without_the_guest": {"neighbours": "14 Mo at a mean 3.02 Å", "Voronoi_volume_A3": 17.6}, "guest_to_neighbours_A": {"Mo": [2.77, 2.8, 2.81, 2.85, 2.89, 3.05, 3.09, 3.18, 3.19, 3.21, 3.21, 3.23, 3.4, 3.45]}, "guest_Voronoi_volume_A3": 18.9, "largest_move_of_the_host_A": 0.43, "guest_Bader_charge_e": 1.45, "segregation_energy_eV": -0.57}}, {"form": "in place of Mo, 3.7 Å from the plane", "such_places_per_nm2": 2.25, "r²SCAN": {"site_without_the_guest": {"neighbours": "14 Mo at a mean 2.92 Å", "Voronoi_volume_A3": 16.0}, "guest_to_neighbours_A": {"Mo": [2.77, 2.77, 2.78, 2.78, 2.84, 2.86, 2.89, 2.91, 3.04, 3.09, 3.15, 3.16, 3.2, 3.2]}, "guest_Voronoi_volume_A3": 16.8, "largest_move_of_the_host_A": 0.14, "guest_Bader_charge_e": 1.4, "segregation_energy_eV": -0.11}}, {"form": "in place of Mo, 3.7 Å from the plane", "such_places_per_nm2": 2.25, "r²SCAN": {"site_without_the_guest": {"neighbours": "14 Mo at a mean 2.92 Å", "Voronoi_volume_A3": 15.9}, "guest_to_neighbours_A": {"Mo": [2.76, 2.77, 2.78, 2.78, 2.83, 2.86, 2.89, 2.91, 3.04, 3.09, 3.15, 3.16, 3.2, 3.2]}, "guest_Voronoi_volume_A3": 16.8, "largest_move_of_the_host_A": 0.39, "guest_Bader_charge_e": 1.4, "segregation_energy_eV": -0.09}}, {"form": "in place of Mo, 2.5 Å from the plane (the tightest site)", "such_places_per_nm2": 2.25, "r²SCAN": {"site_without_the_guest": {"neighbours": "13 Mo at a mean 2.85 Å", "Voronoi_volume_A3": 15.2}, "guest_to_neighbours_A": {"Mo": [2.68, 2.8, 2.81, 2.81, 2.82, 2.83, 2.83, 3.06, 3.12, 3.19, 3.19, 3.23, 3.31]}, "guest_Voronoi_volume_A3": 17.5, "largest_move_of_the_host_A": 1.43, "guest_Bader_charge_e": 1.36, "segregation_energy_eV": 0.02}}], "lowest_form": {"segregation_energy_eV": {"r²SCAN": -0.61, "PBEsol": -0.46, "RPBE": -0.55}, "agreement": "The methods agree on the sign. In r²SCAN, PBEsol and RPBE the boundary binds the guest. They span 0.15 eV, or 25% of the largest."}, "cohesion": {"method": "The cell is parted at the weakest cut that was found for the clean boundary (others may be as weak) by 13 Å of vacuum, with a dipole correction, and relaxed. The change in the work of separation is the guest's energy on the faces less that in its lowest form at the boundary (Rice and Wang's measure), so a positive one strengthens it and a negative one embrittles it. This is ideal brittle parting, with no plasticity, and it matters only as far as the guest gathers there. r²SCAN relaxed 5 of the potential's forms on the faces. Some places that would also draw an added Mo atom out of the perfect crystal aren't counted for an added guest.", "lab_check": "This sort passed its lab check, of the sign of a guest's effect on cohesion in metals. Most of those measurements are loose, and the size of the change is unchecked.", "with_the_guest_in_its_lowest_form_on_or_just_under_either_face": {"form": "in place of Mo, 0.3 Å beyond the outermost plane of a face", "r²SCAN": {"site_without_the_guest": {"neighbours": "7 Mo at a mean 2.77 Å"}, "guest_off_that_site_A": 0.47, "guest_to_neighbours_A": {"Mo": [2.84, 2.84, 2.9, 2.9, 3.15, 3.15, 3.18, 3.31]}, "largest_move_of_the_host_A": 0.09, "guest_Bader_charge_e": 1.29, "change_in_work_function_eV": -0.24, "segregation_energy_eV": -1.7}, "change_in_work_of_separation_eV_per_guest": {"r²SCAN": -1.1, "PBEsol": -1.25, "RPBE": -1.02}, "at_this_coverage": {"r²SCAN": {"J_m2": -0.2, "percent_of_the_clean_work": -4.3}}, "agreement": "The methods agree on the sign. In r²SCAN, PBEsol and RPBE it lowers the work of separation of the boundary. They span 0.23 eV, or 18% of the largest."}, "with_the_guest_left_where_that_cut_finds_it": {"form": "in place of Mo, 0.9 Å beneath the outermost plane of a face, though open to the vacuum", "r²SCAN": {"site_without_the_guest": {"neighbours": "10 Mo at a mean 2.86 Å"}, "guest_off_that_site_A": 0.43, "guest_to_neighbours_A": {"Mo": [2.86, 2.86, 2.88, 2.88, 3.01, 3.02, 3.16, 3.17, 3.33, 3.39]}, "largest_move_of_the_host_A": 0.15, "guest_Bader_charge_e": 1.37, "change_in_work_function_eV": -0.08, "segregation_energy_eV": -1.19}, "change_in_work_of_separation_eV_per_guest": {"r²SCAN": -0.58, "PBEsol": -0.67, "RPBE": -0.54}, "at_this_coverage": {"r²SCAN": {"J_m2": -0.1, "percent_of_the_clean_work": -2.3}}, "agreement": "The methods agree on the sign. In r²SCAN, PBEsol and RPBE it lowers the work of this parting, which isn't the easiest. They span 0.13 eV, or 19% of the largest."}}, "structure": {"about": "The lowest form at the boundary, relaxed in r²SCAN, in Å, from the guest outwards. The boundary is normal to z.", "cell": [[12.603, 0.0, 0.0], [0.0, 7.045, 0.0], [0.0, 0.0, 26.192]], "atoms": "Sc 0.00 0.00 0.00; Mo -1.65 -2.04 -1.07; Mo 1.66 2.34 0.23; Mo -1.61 2.38 0.25; Mo 1.70 -2.03 -1.13; Mo -1.58 0.81 -2.44; Mo 1.21 -2.42 1.40; Mo 1.61 0.81 -2.47; Mo -3.11 0.08 -0.21; Mo 3.15 0.08 -0.24; Mo -1.43 -2.38 1.52; Mo -0.02 2.23 2.31; Mo 1.62 0.12 2.79; Mo -1.65 0.14 2.80; Mo 0.02 -1.26 -3.14; Mo 0.02 2.93 -1.78; Mo -0.02 -1.93 3.71; Mo 3.12 2.28 2.30; Mo -3.14 2.29 2.30; Mo 3.70 -2.34 1.15; Mo -3.13 -1.27 -3.19; Mo -3.91 -2.26 1.23; Mo -3.16 2.94 -1.81; Mo 3.17 -1.28 -3.21; Mo 3.20 2.94 -1.83; Mo 0.02 1.53 -4.57; Mo -0.02 0.83 5.01; Mo 3.09 -1.98 3.64; Mo -3.15 -1.97 3.70; Mo 4.76 2.25 0.19; Mo -4.75 2.28 0.20; Mo -4.74 -1.98 -1.22; Mo 4.76 -1.97 -1.24; Mo -1.55 -3.41 -3.88; Mo -4.72 0.80 -2.49; Mo 1.59 -3.41 -3.90; Mo 4.75 0.80 -2.51; Mo 4.75 0.03 2.65; Mo 1.53 2.95 4.33; Mo -4.79 0.06 2.67; Mo -1.58 2.96 4.34; Mo -1.55 -0.58 -5.28; Mo 1.60 -0.59 -5.29; Mo -3.13 1.53 -4.58; Mo 3.17 1.52 -4.60; Mo 3.13 0.81 4.95; Mo -3.17 0.82 4.98; Mo 1.56 -1.27 5.71; Mo -1.59 -1.27 5.72; Mo -6.27 0.13 -0.26; Mo 0.02 -2.68 -5.99; Mo 6.22 -2.35 0.94; Mo 4.70 2.94 4.28; Mo -4.70 -3.41 -3.94; Mo -4.73 2.95 4.29; Mo 4.75 -3.42 -3.96; Mo 6.30 2.32 2.26; Mo -4.70 -0.58 -5.33; Mo 4.74 -0.58 -5.35; Mo -6.28 -1.27 -3.23; Mo -6.29 2.94 -1.86; Mo -1.55 2.25 -6.66; Mo 1.59 2.25 -6.68; Mo -0.02 -3.40 6.45; Mo -3.13 -2.69 -6.01; Mo 3.17 -2.70 -6.03; Mo 0.02 0.11 -7.39; Mo 1.55 1.53 7.10; Mo -1.60 1.53 7.11; Mo 4.71 -1.27 5.66; Mo 6.29 -2.00 3.52; Mo -4.75 -1.26 5.67; Mo -0.02 -0.57 7.84; Mo 3.13 -3.41 6.39; Mo -3.17 -3.40 6.42; Mo -6.28 1.52 -4.63; Mo 6.28 0.80 4.91; Mo -3.14 0.12 -7.40; Mo 3.18 0.11 -7.43; Mo 3.13 -0.58 7.78; Mo -3.17 -0.57 7.81; Mo -1.55 -1.97 -8.11; Mo -4.71 2.25 -6.72; Mo 1.60 -1.97 -8.13; Mo 4.74 2.25 -6.75; Mo 4.71 1.53 7.07; Mo -4.75 1.54 7.08; Mo 1.56 -2.68 8.52; Mo -1.59 -2.68 8.54; Mo -6.28 -2.69 -6.05; Mo 0.01 2.95 -8.76; Mo -0.02 2.26 9.24; Mo -1.55 0.81 -9.37; Mo 1.58 0.81 -9.40; Mo 6.28 -3.40 6.36; Mo -4.70 -1.96 -8.16; Mo 4.75 -1.96 -8.19; Mo -6.28 0.11 -7.45; Mo -3.11 2.95 -8.79; Mo 3.16 2.94 -8.81; Mo 3.13 2.26 9.17; Mo -3.17 2.26 9.21; Mo 6.28 -0.57 7.76; Mo 1.55 0.12 9.92; Mo 4.71 -2.68 8.48; Mo -1.59 0.12 9.94; Mo -4.74 -2.68 8.50; Mo 0.04 -1.28 -10.34; Mo -4.66 0.83 -9.49; Mo 4.73 0.84 -9.58; Mo -0.02 -1.95 10.68; Mo -3.16 -1.25 -10.38; Mo 4.71 0.12 9.88; Mo 3.20 -1.23 -10.42; Mo -4.74 0.12 9.90; Mo -6.27 2.95 -8.82; Mo 3.13 -1.97 10.62; Mo -3.17 -1.96 10.64; Mo 6.28 2.26 9.15; Mo -1.55 -3.40 -10.81; Mo 1.56 -3.44 -10.81; Mo -0.12 1.19 -11.56; Mo 1.57 2.95 11.30; Mo -1.60 2.95 11.32; Mo -2.69 1.18 -11.72; Mo -0.01 0.84 12.07; Mo 2.36 1.10 -11.85; Mo 6.30 -1.19 -10.45; Mo -4.68 -3.44 -10.82; Mo 4.73 -3.48 -10.84; Mo 3.15 0.82 11.89; Mo -3.22 0.83 11.97; Mo 6.28 -1.97 10.60; Mo 4.72 2.95 11.25; Mo -4.76 2.96 11.27; Mo 1.53 -1.23 12.91; Mo -1.57 -1.19 12.93; Mo -5.19 1.18 -11.98; Mo 4.85 1.19 -12.14; Mo 0.00 -3.48 -12.86; Mo 6.28 0.81 11.86; Mo -3.19 -3.44 -12.89; Mo 3.17 -3.44 -12.89; Mo 4.69 -1.28 12.83; Mo -4.71 -1.25 12.86; Mo 6.28 -3.40 -12.90"}, "run_times": ["relaxations with the learned potential PET-MAD, which propose the guest's sites, 3 runs (128 to 146 atoms): 83 to 129 s each on 16 vCPUs (AMD EPYC, Intel Xeon).", "r²SCAN relaxation, 15 runs (128 to 146 atoms): 177 to 2,261 s each on 8 vCPUs (AMD EPYC, Intel Xeon).", "r²SCAN single point, with a search for lower electronic states, in the DFT code, 8 runs (128 to 146 atoms): 340 to 2,387 s each on 16 vCPUs (AMD EPYC, Intel Xeon, Intel Xeon 6975P-C).", "r²SCAN single point, with a search for lower electronic states, in the DFT code, 2 runs (128 to 146 atoms): 33 to 43 s each on one H200.", "PBEsol stresses of the perfect crystal, for its lattice, in the DFT code (1 atoms): 5 s on 16 vCPUs (AMD EPYC).", "PBEsol single point, with a search for lower electronic states, in the DFT code, 3 runs (128 to 146 atoms): 21 to 32 s each on one H200.", "PBEsol single point, with a search for lower electronic states, in the DFT code, 2 runs (128 to 146 atoms): 144 to 464 s each on 16 vCPUs (AMD EPYC, Intel Xeon).", "RPBE stresses of the perfect crystal, for its lattice, in the DFT code (1 atoms): 4 s on 16 vCPUs (AMD EPYC).", "RPBE single point, with a search for lower electronic states, in the DFT code, 3 runs (128 to 146 atoms): 20 to 26 s each on one H200.", "RPBE single point, with a search for lower electronic states, in the DFT code, 2 runs (128 to 146 atoms): 100 to 913 s each on 16 vCPUs (AMD EPYC, Intel Xeon).", "r²SCAN relaxation (146 atoms): 13 s on one H200.", "r²SCAN relaxation, 4 runs (146 atoms): 324 to 972 s each on 16 vCPUs (AMD EPYC, Intel Xeon).", "r²SCAN relaxation, 2 runs (146 to 147 atoms): 17 to 18 s each on one H100.", "r²SCAN single point, with a search for lower electronic states, in the DFT code, 4 runs (146 atoms): 79 to 104 s each on one H100.", "PBEsol single point, with a search for lower electronic states, in the DFT code, 2 runs (146 atoms): 33 to 42 s each on one H100.", "RPBE single point, with a search for lower electronic states, in the DFT code, 2 runs (146 atoms): 29 to 36 s each on one H100."]}